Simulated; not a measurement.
{"formula": "Ba6SbPo2I3", "space_group": "C2/m", "property": "Bader charges", "method": {"name": "r²SCAN+rVV10, with Bader's analysis of the density", "program": "our DFT code", "known_error": "In our tests on over 100 crystals, our DFT code's and VASP's mean charges of an element differed by 0.01 e in the median, and by about 0.3 e at most, in perchlorates, where our DFT code's match a calculation with all the electrons."}, "notes": ["A Bader charge is not an oxidation state: in a salt it's usually smaller, and in an alloy it also counts how the atoms share the space.", "Our own script averages the atoms' charges, and gives any maximum of the density on a bond between two like atoms of a non-metal or metalloid to those atoms.", "Electrons between the atoms, as in an electride, count as an atom's unless the density has a maximum there.", "The values leave out spin–orbit coupling.", "The remaining notes are on the crystal's structure and ground state.", "Nearly all the compounds of Po from which the hull is built are copies of like elements' compounds, so a missing competing phase is likelier than usual."], "values": {"mean_charges_e": {"Ba": 1.28, "Sb": -1.94, "Po": -1.46, "I": -0.94}, "mean_basin_volumes_Å3": {"Ba": 31.4, "Sb": 58.7, "Po": 58.5, "I": 54.3}}, "structure": {"cell": {"a": 8.713, "b": 15.079, "c": 8.527, "beta": 109.89}, "sites": [["Ba", "4i", 0.2446, 0, 0.7634], ["Ba", "8j", 0.2398, 0.162, 0.2342], ["Sb", "2a", 0, 0, 0], ["Po", "4g", 0, 0.3339, 0], ["I", "2d", 0, 0.5, 0.5], ["I", "4h", 0, 0.1701, 0.5]], "relaxed_in": "r²SCAN+rVV10", "starting_structure": "a guess, made by putting other elements into another crystal's structure, with its cell estimated from like compounds, by learned potentials and a fit to DFT's volumes"}, "ground_state": {"method": "r²SCAN+rVV10", "program": "our DFT code", "energy_above_hull_meV_per_atom": 0, "magnetic_order": "none"}, "run_times": {"this_property": ["Our DFT code, r²SCAN+rVV10 single point with Bader charges (12 atoms, 192 k-points): 40 s on 16 vCPUs (Intel Xeon)."]}}